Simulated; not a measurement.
{"series": "Co clusters on monolayer WSe₂", "what_changes": "the number of atoms", "about": "These values are gathered from the members' own records, and the series may have further members that aren't given here. A pair of members is compared in the methods that have both. The methods disagree on it if two put it in opposite orders, each by more than any stated margin, and it's otherwise too close to tell if one is within that margin. Signs are counted likewise. A percentage is null where the mean size is within the margin. Agreement between methods doesn't show that they're right.", "quantities": [{"quantity": "heaped less flat, for the whole cluster (positive if flat is lower), in eV", "methods_and_checks": ["Slab DFT in our DFT code, on the lowest flat and heaped clusters that a search with learned potentials and DFT found. Each semilocal method relaxed those, and any hybrid's or VASP's values are single points. A positive binding is a gain. One that breaks or much stretches a bond of the slab counts as reacted, and is used only where no other was found, or where most clusters react. A cluster is heaped if an atom sits on top of others, or stands over 1.2 Å above one and clearly further from the slab, so an upright one counts. Any other is called flat, and can be tilted, puckered or even three-dimensional. Either may be a saddle. This method missed our own marks against measurements. In r²SCAN+rVV10, dimers' binding on metals had a median error of 47% (0.09 eV; always guessing the measured median gives 34%), too strong in 6 of 14, with the right sign in 10 of 11 changes over 0.1 eV. Lone atoms' binding, nearly all on metals, had a median error of 26% (0.53 eV; always guessing the measured median gives 15%), too strong in 21 of 26, with the right sign in 48 of 62 changes over 0.1 eV. Whether the flat cluster of six is the lower gave the observed wetting in 50 of 59 pairs, and wrongly said 'wets' in 9 and 'does not wet' in 0, while guessing that metals alone are wetted gets 50. No nitride, silica or passivated face was among these. The search can miss a form's lowest cluster, and the slab, its mesh or a sheet's cell can be too small. A search of twice the effort from another seed, on 25 random pairs whose surface mostly stays intact, ended over 0.1 eV lower for 8 of 129 structures and as much higher for 1 (by at most 1.2 eV, or 11% of that one's binding against free atoms). It found 6 forms that the first hadn't, and missed 3. With a denser mesh (and a metal one layer thicker) or a wider sheet, the binding per atom of 12 clusters of four against free atoms moved by at most 0.09 eV (2%). Heaped less flat moved by at most 0.11 eV (10% of its mean size), but for one case whose new search missed the lowest heap, by 2.0 eV."], "members": [{"member": "2 atoms", "note": "Its flat form's atoms differ in height by 1.6 Å, so that form isn't a level layer. A reacted structure lies 1.4 eV lower in r²SCAN+rVV10. Its own record lists doubts.", "r²SCAN+rVV10": 0.43, "PBEsol": 1.07, "rev-vdW-DF2": 0.69, "HSE06+D3(BJ)": -0.42}, {"member": "3 atoms", "note": "A reacted structure lies 3.0 eV lower in r²SCAN+rVV10. Its own record lists doubts.", "r²SCAN+rVV10": -0.73, "PBEsol": -0.76, "rev-vdW-DF2": -0.6}, {"member": "4 atoms", "note": "Its flat form's atoms differ in height by 1.4 Å, so that form isn't a level layer. A reacted structure lies 2.3 eV lower in r²SCAN+rVV10. Its own record lists doubts.", "r²SCAN+rVV10": -0.42, "HSE06+D3(BJ)": -0.06}, {"member": "5 atoms", "note": "A reacted structure lies 2.6 eV lower in r²SCAN+rVV10. Its own record lists doubts.", "r²SCAN+rVV10": -0.4, "PBEsol": -1.07, "rev-vdW-DF2": -0.88}, {"member": "6 atoms", "note": "A reacted structure lies 1.7 eV lower in r²SCAN+rVV10. Its own record lists doubts.", "r²SCAN+rVV10": -0.73, "PBEsol": -2.2, "rev-vdW-DF2": -1.72, "HSE06+D3(BJ)": 0.81}], "agreement": {"margin": 0.05, "all methods": {"on_each_member's_sign": {"agree": 3, "disagree": 2}, "on_each_pair's_order": {"agree": 3, "disagree": 4, "too_close_to_tell": 1}}, "PBEsol against r²SCAN+rVV10": {"on_each_member's_sign": {"agree": 4, "disagree": 0}, "on_each_pair's_order": {"agree": 4, "disagree": 1, "too_close_to_tell": 1}, "mean_difference": -0.383, "mean_absolute_difference_as_percent_of_the_mean_size": 122.7, "mean_absolute_difference_in_changes_between_members_as_percent_of_their_mean_size": 182.9}, "rev-vdW-DF2 against r²SCAN+rVV10": {"on_each_member's_sign": {"agree": 4, "disagree": 0}, "on_each_pair's_order": {"agree": 4, "disagree": 1, "too_close_to_tell": 1}, "mean_difference": -0.27, "mean_absolute_difference_as_percent_of_the_mean_size": 81.2, "mean_absolute_difference_in_changes_between_members_as_percent_of_their_mean_size": 114.4}, "HSE06+D3(BJ) against r²SCAN+rVV10": {"on_each_member's_sign": {"agree": 1, "disagree": 2}, "on_each_pair's_order": {"agree": 0, "disagree": 3}, "mean_difference": 0.35, "mean_absolute_difference_as_percent_of_the_mean_size": 174.1, "mean_absolute_difference_in_changes_between_members_as_percent_of_their_mean_size": 206.0}}}, {"quantity": "binding of the last atom, against a lone adatom, in eV", "methods_and_checks": ["Slab DFT in our DFT code, on the lowest flat and heaped clusters that a search with learned potentials and DFT found. Each semilocal method relaxed those, and any hybrid's or VASP's values are single points. A positive binding is a gain. One that breaks or much stretches a bond of the slab counts as reacted, and is used only where no other was found, or where most clusters react. A cluster is heaped if an atom sits on top of others, or stands over 1.2 Å above one and clearly further from the slab, so an upright one counts. Any other is called flat, and can be tilted, puckered or even three-dimensional. Either may be a saddle. This method missed our own marks against measurements. In r²SCAN+rVV10, dimers' binding on metals had a median error of 47% (0.09 eV; always guessing the measured median gives 34%), too strong in 6 of 14, with the right sign in 10 of 11 changes over 0.1 eV. Lone atoms' binding, nearly all on metals, had a median error of 26% (0.53 eV; always guessing the measured median gives 15%), too strong in 21 of 26, with the right sign in 48 of 62 changes over 0.1 eV. Whether the flat cluster of six is the lower gave the observed wetting in 50 of 59 pairs, and wrongly said 'wets' in 9 and 'does not wet' in 0, while guessing that metals alone are wetted gets 50. No nitride, silica or passivated face was among these. The search can miss a form's lowest cluster, and the slab, its mesh or a sheet's cell can be too small. A search of twice the effort from another seed, on 25 random pairs whose surface mostly stays intact, ended over 0.1 eV lower for 8 of 129 structures and as much higher for 1 (by at most 1.2 eV, or 11% of that one's binding against free atoms). It found 6 forms that the first hadn't, and missed 3. With a denser mesh (and a metal one layer thicker) or a wider sheet, the binding per atom of 12 clusters of four against free atoms moved by at most 0.09 eV (2%). Heaped less flat moved by at most 0.11 eV (10% of its mean size), but for one case whose new search missed the lowest heap, by 2.0 eV."], "members": [{"member": "2 atoms", "note": "Its flat form's atoms differ in height by 1.6 Å, so that form isn't a level layer. A reacted structure lies 1.4 eV lower in r²SCAN+rVV10. Its own record lists doubts.", "r²SCAN+rVV10": 0.96, "PBEsol": 0.99, "rev-vdW-DF2": 1.03, "HSE06+D3(BJ)": 1.05}, {"member": "3 atoms", "note": "A reacted structure lies 3.0 eV lower in r²SCAN+rVV10. Its own record lists doubts.", "r²SCAN+rVV10": 0.84, "PBEsol": 0.19, "rev-vdW-DF2": 0.56}, {"member": "4 atoms", "note": "Its flat form's atoms differ in height by 1.4 Å, so that form isn't a level layer. A reacted structure lies 2.3 eV lower in r²SCAN+rVV10. Its own record lists doubts.", "r²SCAN+rVV10": 1.25, "PBEsol": 1.68, "rev-vdW-DF2": 1.45}, {"member": "5 atoms", "note": "A reacted structure lies 2.6 eV lower in r²SCAN+rVV10. Its own record lists doubts.", "r²SCAN+rVV10": 1.4, "PBEsol": 0.8, "rev-vdW-DF2": 1.18}, {"member": "6 atoms", "note": "A reacted structure lies 1.7 eV lower in r²SCAN+rVV10. Its own record lists doubts.", "r²SCAN+rVV10": 1.82, "PBEsol": 2.15, "rev-vdW-DF2": 2.02}], "agreement": {"margin": 0.05, "all methods": {"on_each_member's_sign": {"agree": 5, "disagree": 0}, "on_each_pair's_order": {"agree": 8, "disagree": 2}}, "PBEsol against r²SCAN+rVV10": {"on_each_member's_sign": {"agree": 5, "disagree": 0}, "on_each_pair's_order": {"agree": 8, "disagree": 2}, "mean_difference": -0.092, "mean_absolute_difference_as_percent_of_the_mean_size": 32.5, "mean_absolute_difference_in_changes_between_members_as_percent_of_their_mean_size": 128.7}, "rev-vdW-DF2 against r²SCAN+rVV10": {"on_each_member's_sign": {"agree": 5, "disagree": 0}, "on_each_pair's_order": {"agree": 9, "disagree": 1}, "mean_difference": -0.006, "mean_absolute_difference_as_percent_of_the_mean_size": 15.5, "mean_absolute_difference_in_changes_between_members_as_percent_of_their_mean_size": 57.5}}}, {"quantity": "energy per atom over the bulk metal, in eV", "methods_and_checks": ["Slab DFT in our DFT code, on the lowest flat and heaped clusters that a search with learned potentials and DFT found. Each semilocal method relaxed those, and any hybrid's or VASP's values are single points. A positive binding is a gain. One that breaks or much stretches a bond of the slab counts as reacted, and is used only where no other was found, or where most clusters react. A cluster is heaped if an atom sits on top of others, or stands over 1.2 Å above one and clearly further from the slab, so an upright one counts. Any other is called flat, and can be tilted, puckered or even three-dimensional. Either may be a saddle. This method missed our own marks against measurements. In r²SCAN+rVV10, dimers' binding on metals had a median error of 47% (0.09 eV; always guessing the measured median gives 34%), too strong in 6 of 14, with the right sign in 10 of 11 changes over 0.1 eV. Lone atoms' binding, nearly all on metals, had a median error of 26% (0.53 eV; always guessing the measured median gives 15%), too strong in 21 of 26, with the right sign in 48 of 62 changes over 0.1 eV. Whether the flat cluster of six is the lower gave the observed wetting in 50 of 59 pairs, and wrongly said 'wets' in 9 and 'does not wet' in 0, while guessing that metals alone are wetted gets 50. No nitride, silica or passivated face was among these. The search can miss a form's lowest cluster, and the slab, its mesh or a sheet's cell can be too small. A search of twice the effort from another seed, on 25 random pairs whose surface mostly stays intact, ended over 0.1 eV lower for 8 of 129 structures and as much higher for 1 (by at most 1.2 eV, or 11% of that one's binding against free atoms). It found 6 forms that the first hadn't, and missed 3. With a denser mesh (and a metal one layer thicker) or a wider sheet, the binding per atom of 12 clusters of four against free atoms moved by at most 0.09 eV (2%). Heaped less flat moved by at most 0.11 eV (10% of its mean size), but for one case whose new search missed the lowest heap, by 2.0 eV."], "members": [{"member": "2 atoms", "note": "Its flat form's atoms differ in height by 1.6 Å, so that form isn't a level layer. A reacted structure lies 1.4 eV lower in r²SCAN+rVV10. Its own record lists doubts.", "r²SCAN+rVV10": 2.71, "PBEsol": 2.62, "rev-vdW-DF2": 2.58}, {"member": "3 atoms", "note": "A reacted structure lies 3.0 eV lower in r²SCAN+rVV10. Its own record lists doubts.", "r²SCAN+rVV10": 2.59, "PBEsol": 2.72, "rev-vdW-DF2": 2.56}, {"member": "4 atoms", "note": "Its flat form's atoms differ in height by 1.4 Å, so that form isn't a level layer. A reacted structure lies 2.3 eV lower in r²SCAN+rVV10. Its own record lists doubts.", "r²SCAN+rVV10": 2.42, "PBEsol": 2.4, "rev-vdW-DF2": 2.33}, {"member": "5 atoms", "note": "A reacted structure lies 2.6 eV lower in r²SCAN+rVV10. Its own record lists doubts.", "r²SCAN+rVV10": 2.3, "PBEsol": 2.39, "rev-vdW-DF2": 2.25}, {"member": "6 atoms", "note": "A reacted structure lies 1.7 eV lower in r²SCAN+rVV10. Its own record lists doubts.", "r²SCAN+rVV10": 2.14, "PBEsol": 2.15, "rev-vdW-DF2": 2.05}], "agreement": {"margin": 0.04, "all methods": {"on_each_member's_sign": {"agree": 5, "disagree": 0}, "on_each_pair's_order": {"agree": 8, "disagree": 1, "too_close_to_tell": 1}}, "PBEsol against r²SCAN+rVV10": {"on_each_member's_sign": {"agree": 5, "disagree": 0}, "on_each_pair's_order": {"agree": 8, "disagree": 1, "too_close_to_tell": 1}, "mean_difference": 0.024, "mean_absolute_difference_as_percent_of_the_mean_size": 2.8, "mean_absolute_difference_in_changes_between_members_as_percent_of_their_mean_size": 38.5}, "rev-vdW-DF2 against r²SCAN+rVV10": {"on_each_member's_sign": {"agree": 5, "disagree": 0}, "on_each_pair's_order": {"agree": 9, "disagree": 0, "too_close_to_tell": 1}, "mean_difference": -0.078, "mean_absolute_difference_as_percent_of_the_mean_size": 3.2, "mean_absolute_difference_in_changes_between_members_as_percent_of_their_mean_size": 16.8}}}]}